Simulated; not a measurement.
{"formula": "Bi6GaNb3O18", "space_group": "P1", "property": "band gap", "method": {"name": "HSE06, without phonons or spin–orbit coupling, but for the values that name the coupling", "program": "dft", "known_error": "In our tests on 25 oxides of early transition metals to which it gave 2 to 4 eV, HSE06 missed the measured gap, mostly an edge of absorption, by 0.4 eV on average, and was usually too wide."}, "notes": ["The change that spin–orbit coupling makes to the gap is from HSE06 made self-consistent with it.", "Coordinates of k are in the reciprocal axes of the conventional cell."], "structure": {"cell": {"a": 5.432, "b": 5.49, "c": 13.039, "alpha": 90.24, "beta": 101.51, "gamma": 90.21}, "sites": [["Bi", "1a", 0, 0, 0], ["Bi", "1a", 0.0409, 0.5144, 0.1953], ["Bi", "1a", 0.2663, 0.5078, 0.6199], ["Bi", "1a", 0.4441, 0.4639, 0.9945], ["Bi", "1a", 0.5848, 0.9917, 0.2002], ["Bi", "1a", 0.7445, 0.0106, 0.6211], ["Ga", "1a", 0.333, 0.0629, 0.7776], ["Nb", "1a", 0.1657, 0.0575, 0.4316], ["Nb", "1a", 0.6684, 0.5599, 0.4326], ["Nb", "1a", 0.8399, 0.5674, 0.7833], ["O", "1a", 0.0281, 0.3027, 0.7362], ["O", "1a", 0.0339, 0.0564, 0.2916], ["O", "1a", 0.095, 0.797, 0.7381], ["O", "1a", 0.2494, 0.2729, 0.1019], ["O", "1a", 0.2681, 0.7708, 0.1034], ["O", "1a", 0.327, 0.1059, 0.6095], ["O", "1a", 0.3458, 0.0925, 0.9219], ["O", "1a", 0.3718, 0.3733, 0.4339], ["O", "1a", 0.4658, 0.8763, 0.4358], ["O", "1a", 0.5276, 0.3877, 0.7738], ["O", "1a", 0.64, 0.8843, 0.773], ["O", "1a", 0.6606, 0.5849, 0.2916], ["O", "1a", 0.674, 0.6036, 0.6046], ["O", "1a", 0.7517, 0.273, 0.1021], ["O", "1a", 0.7765, 0.7728, 0.1051], ["O", "1a", 0.9075, 0.3034, 0.4722], ["O", "1a", 0.969, 0.8019, 0.4761], ["O", "1a", 0.9667, 0.5604, 0.9239]], "relaxed_in": "r²SCAN", "starting_structure": "a guess, made by putting other elements into another crystal's structure, and relaxing or resizing it with learned potentials"}, "values": {"band_gap_eV": 3.62, "gap_type": "indirect", "valence_top_at": "zone-boundary point k = (−0.5, 0.5, 0.5)", "conduction_bottom_at": "Γ", "least_direct_gap_eV": 3.82, "least_direct_gap_at": "Γ", "band_gap_with_spin_orbit_eV": 3.61, "least_direct_gap_with_spin_orbit_eV": 3.78}, "ground_state": {"method": "r²SCAN", "program": "dft", "energy_above_hull_meV_per_atom": 5, "band_gap_eV": 2.84, "band_gap_with_spin_orbit_eV": 2.82, "magnetic_order": "none"}, "run_times": {"this_property": ["HSE06 single point with band energies, 2 runs (28 atoms): 32 s (9 k-points, bands at 2 k-points) and 84 s (30 k-points, bands at 8 k-points) on 16 vCPUs (AMD EPYC).", "HSE06+SOC single point with band energies (28 atoms, 9 k-points, bands at 2 k-points): 2.4 min on 32 vCPUs (AMD EPYC).", "Together these used 1.8 vCPU-hours."]}}